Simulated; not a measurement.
{"formula": "ScAs3S6", "space_group": "P2_1/m", "property": "effective masses", "method": {"name": "r²SCAN+rVV10 without spin–orbit coupling or phonons, as the bare bands' conductivity masses, averaged over each edge's carriers at 300 K", "program": "The DFT code and BoltzTraP2 26.3.1"}, "notes": ["A carrier's mass is the harmonic mean over directions.", "The distance to the next band is the least at one k-point, among the states within 0.1 eV of the edge.", "Coordinates of k are in the reciprocal axes of the conventional cell."], "caution": "Some of these results are doubtful; see the notes after them.", "values": {"electron_mass_mₑ": 0.47, "electron_masses_by_direction_mₑ": {"along b": 0.2, "at 3° from c": 1.3, "at 3° from the normal to the bc plane": 1.6}, "electron_density_of_states_mass_mₑ": 1.0, "effective_density_of_conduction_states_at_300_K_per_cm3": 2.6e+19, "conduction_bottom_at": "near k = (0.16, 0, 0.17)", "distance_to_the_next_conduction_band_eV": 0.05, "hole_mass_mₑ": 1.3, "hole_masses_by_direction_mₑ": {"along b": 0.91, "at 28° from c": 1.1, "at 28° from the normal to the bc plane": 2.5}, "hole_density_of_states_mass_mₑ": 1.9, "effective_density_of_valence_states_at_300_K_per_cm3": 6.6e+19, "valence_top_at": "near k = (0.16, 0, 0.17)", "distance_to_the_next_valence_band_eV": 0.47}, "structure": {"cell": {"a": 10.921, "b": 3.531, "c": 11.407, "beta": 101.94}, "sites": [["Sc", "2e", 0.1827, 0.25, 0.0266], ["As", "2e", 0.3308, 0.25, 0.426], ["As", "2e", 0.6021, 0.25, 0.1546], ["As", "2e", 0.9607, 0.25, 0.72], ["S", "2e", 0.1191, 0.25, 0.4318], ["S", "2e", 0.2558, 0.25, 0.7905], ["S", "2e", 0.6226, 0.25, 0.4379], ["S", "2e", 0.6296, 0.25, 0.9642], ["S", "2e", 0.7835, 0.25, 0.7922], ["S", "2e", 0.9636, 0.25, 0.1042]], "relaxed_in": "r²SCAN+rVV10", "starting_structure": "a guess, made by putting other elements into a known structure and scaling its cell"}, "ground_state": {"method": "r²SCAN+rVV10", "program": "dft", "energy_above_hull_meV_per_atom": 63, "magnetic_order": "none"}, "notes_on_the_results": {"notes": ["The gap of these bands, 0.75 eV, is well under HSE06's with spin–orbit coupling, 1.26, so a light band's mass is probably too light.", "The remaining notes are on the crystal's structure and ground state.", "At its size, the gap in r²SCAN+rVV10 is typically 20 to 40% too narrow, by our tests, and can be under half the real one."], "on_the_method": {"known_error": "These bands' gap is far from HSE06's, which our tests don't cover, and a light band's mass can then be off by a factor of two or more."}}, "run_times": {"this_property": ["r²SCAN+rVV10 single point with band energies, 7 runs (20 atoms, 56 k-points): from 6 s (bands at 2 k-points) to 23 s (bands at 320 k-points) on 16 vCPUs (AMD EPYC), summing to 1.9 min.", "BoltzTraP2, band interpolation and Boltzmann transport (20 atoms, 4 bands, 619 irreducible k-points): 14 s on 4 vCPUs (AMD EPYC).", "Together these used 31 vCPU-minutes."]}}